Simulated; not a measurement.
{"property": "segregation of a dopant, solute or vacancy to a planar fault", "host": "Ge", "host_structure": "diamond-cubic", "fault": "extrinsic stacking fault on (1 1 1)", "guest": "interstitial H, at a charge of +1", "series": ["Interstitials at the extrinsic stacking fault on (1 1 1) in diamond-cubic Ge"], "definition": "A segregation energy is that of the cell with the guest at a site, less that with it at the reference, 9.9 Å from the fault's middle. A negative one means that the fault binds the guest. The cell has a uniform background of opposite charge, and no free carriers. The record is for this charge alone, which needn't be the stable one.", "method": "r²SCAN in VASP 6.6.1, with plane waves and PAW, in a fixed periodic cell of 168 sites, in which the faults lie 23 Å apart and the guest 13.9 Å from its images. The learned potential PET-MAD, which knows no charge, relaxed 16 starts, in the empty spheres and bonds near the fault and far from it. r²SCAN relaxed every atom from 12 starts, among them the potential's lowest forms, shaken and without symmetry. It took the PAW files Ge and H, and our own optimiser moved the atoms. Any Bader charges are critic2's, on VASP's grid, and any moments are within the PAW spheres. The plane waves had a cutoff of 350 eV, with Gaussian smearing of 0.01 eV, and energies are taken to zero width. The k-mesh was 2×2×1, shifted off Γ. Each final structure was run with and without spin, unless it had closed shells and a gap of over 0.4 eV, and the lower state kept. HSE06 and PBEsol repeated the main sites as single points on r²SCAN's structures, at 350 and 350 eV. The structures were scaled by 1.004 for PBEsol, which brings the pure host to that functional's own volume. HSE06 began from r²SCAN's spin, at the one k-point (¼, ¼, ¼) and with a coarser grid for the orbitals, and its energies add r²SCAN's change from those to its own mesh and grid. There is no spin–orbit coupling, and no vibration or temperature. Neighbours are listed out to 3.00 Å, or to 1.22 times the nearest one's distance if that is more. The clean fault's and the perfect crystal's values are from smaller cells, with their own meshes and cutoffs. VASP's warning BRMIX is harmless where it comes from starting a charged cell with neutral atoms' densities.", "known_errors": "No segregation energy has been checked against a measurement. Wider or longer cells moved ten guests' energies by 0.003 eV (3%) on average, and at most by 0.019. A search with about three times the starts, and harder shakes, changed one of 32 cases drawn at random by over 0.01 eV: an interstitial H, by 0.08. None of those guests had a lone pair. Any checks and tests that are quoted were made in another program, our DFT code, on like cells. On 33 cases in semiconductors, the two programs' segregation energies differed on average by 0.005 eV (2%) in r²SCAN and 0.004 (2%) in HSE06, and at most by 0.04 of 1.5 eV.", "segregation_energy_on_the_lowest_site_found_in_or_beside_the_fault_eV": {"r2SCAN": -0.095, "HSE06": -0.085, "PBEsol": -0.099}, "agreement": "The methods agree on the sign. They span 0.014, or 15% of their mean size.", "sites": [{"height_ang": 0.0, "segregation_energy_eV": {"r2SCAN": 0.031}, "r2SCAN": {"neighbours_ang": "2 Ge at 1.657", "bader_charge_e": -0.4, "gap_on_a_mesh_that_misses_the_band_edges_eV": 0.78}}, {"height_ang": -0.53, "segregation_energy_eV": {"r2SCAN": 0.834}, "r2SCAN": {"neighbours_ang": "1 Ge at 1.627, 1 Ge at 2.605, 1 Ge at 2.624, 1 Ge at 2.640, 1 Ge at 2.758, 2 Ge at 2.788, 1 Ge at 2.993", "bader_charge_e": -0.3, "gap_on_a_mesh_that_misses_the_band_edges_eV": 0.11}}, {"height_ang": -1.67, "segregation_energy_eV": {"r2SCAN": -0.029, "HSE06": -0.018, "PBEsol": -0.029}, "r2SCAN": {"neighbours_ang": "1 Ge at 1.656, 1 Ge at 1.668", "bader_charge_e": -0.4, "gap_on_a_mesh_that_misses_the_band_edges_eV": 0.67}}, {"height_ang": -3.29, "segregation_energy_eV": {"r2SCAN": -0.095, "HSE06": -0.085, "PBEsol": -0.099}, "r2SCAN": {"neighbours_ang": "2 Ge at 1.668", "bader_charge_e": -0.4, "gap_on_a_mesh_that_misses_the_band_edges_eV": 0.72}}, {"height_ang": -4.96, "segregation_energy_eV": {"r2SCAN": -0.023}, "r2SCAN": {"neighbours_ang": "1 Ge at 1.656, 1 Ge at 1.668", "bader_charge_e": -0.4, "gap_on_a_mesh_that_misses_the_band_edges_eV": 0.61}}, {"height_ang": -9.36, "segregation_energy_eV": {"r2SCAN": 0.833}, "r2SCAN": {"neighbours_ang": "1 Ge at 1.644, 2 Ge at 2.594, 1 Ge at 2.599, 2 Ge at 2.791, 1 Ge at 2.805, 1 Ge at 2.969, 1 Ge at 2.977, 1 Ge at 2.982", "bader_charge_e": -0.4, "gap_on_a_mesh_that_misses_the_band_edges_eV": 0.0}}, {"height_ang": -9.86, "role": "the reference", "stands_at_eV": 0.0, "r2SCAN": {"neighbours_ang": "2 Ge at 1.662", "bader_charge_e": -0.4, "gap_on_a_mesh_that_misses_the_band_edges_eV": 0.66}}, {"height_ang": 11.49, "segregation_energy_eV": {"r2SCAN": 0.003}, "r2SCAN": {"neighbours_ang": "2 Ge at 1.659", "bader_charge_e": -0.4, "gap_on_a_mesh_that_misses_the_band_edges_eV": 0.68}}], "clean_fault_r2SCAN": {"energy_mJ_per_m2": 71.8, "expansion_along_the_normal_ang": 0.043, "volume_for_each_site_ang3": 22.95}, "perfect_crystal_r2SCAN": {"space_group": "Fd-3m (227)", "unstrained_cell_to_which_the_indices_refer": {"a_ang": 5.68, "b_ang": 5.68, "c_ang": 5.68, "alpha": 90.0, "beta": 90.0, "gamma": 90.0}, "bulk_modulus_at_fixed_shape_and_sites_GPa": 73, "unstrained_gap_on_its_own_denser_mesh_eV": 0.37}, "structures_r2SCAN": {"about": "The atoms are those nearest the guest, in Å from it, with z along the fault's normal.", "cell_ang": [[12.049, -6.957, 0.0], [0.0, 13.913, 0.0], [0.0, 0.0, 22.998]], "at_a_height_of_-3.29_ang": ["H 0.000 0.000 0.000", "Ge -0.008 0.004 -1.668", "Ge -0.009 0.004 1.668", "Ge 2.068 1.203 2.121", "Ge -0.009 -2.395 2.122", "Ge 2.068 1.203 -2.126", "Ge -0.009 -2.395 -2.125", "Ge -2.087 1.204 2.120", "Ge -2.086 1.203 -2.124", "Ge 4.019 -0.007 1.239", "Ge 4.020 -0.006 -1.242", "Ge 2.016 -3.479 1.240", "Ge 2.016 -3.478 -1.241", "Ge 1.996 3.498 1.239", "Ge 1.997 3.498 -1.242", "Ge -2.031 -3.479 -1.241", "Ge -2.032 -3.479 1.240", "Ge -2.013 3.499 1.239", "Ge -4.036 -0.007 -1.242", "Ge -4.037 -0.007 1.239", "Ge -2.012 3.499 -1.242"], "at_the_reference": ["H 0.000 0.000 0.000", "Ge -0.040 0.002 1.660", "Ge -0.041 0.002 -1.662", "Ge 2.037 -1.197 2.115", "Ge 2.035 1.202 -2.119", "Ge -0.042 -2.396 -2.115", "Ge -0.042 2.401 2.112", "Ge -2.118 -1.196 2.109", "Ge -2.119 1.201 -2.111", "Ge 3.984 0.016 1.230", "Ge 3.984 -0.011 -1.232", "Ge 1.983 -3.478 -1.231", "Ge 1.960 -3.491 1.231", "Ge 1.983 3.482 1.230", "Ge 1.960 3.495 -1.232", "Ge -2.066 -3.478 -1.231", "Ge -2.043 -3.492 1.230", "Ge -2.043 3.497 -1.231", "Ge -2.067 3.483 1.231", "Ge -4.069 -0.011 -1.231", "Ge -4.069 0.016 1.230"]}, "run_times": ["r²SCAN relaxation of the perfect crystal, in VASP (2 atoms): 169 s on 16 vCPUs (AMD EPYC).", "r²SCAN relaxation of a fault, with single points of it and of the perfect crystal, in VASP (14 atoms): 325 s on 32 vCPUs (AMD EPYC).", "a search of a guest's sites and forms on the learned potential PET-MAD (168 atoms): 94 s on 16 vCPUs (Intel Xeon).", "r²SCAN runs of the wide cell without a guest, in VASP, 2 runs (168 atoms): 369 to 1,621 s each on 32 vCPUs (AMD EPYC).", "r²SCAN relaxation and single point of a guest at one site, in VASP, 12 runs (169 atoms): 939 to 5,421 s each on 32 vCPUs (AMD EPYC, Intel Xeon).", "HSE06 single points on r²SCAN's structures, in VASP, 3 runs (169 atoms): 1,530 to 1,625 s each on 32 vCPUs (AMD EPYC).", "PBEsol search for the perfect crystal's volume, in VASP (2 atoms): 15 s on 16 vCPUs (AMD EPYC).", "PBEsol single points on r²SCAN's structures, in VASP, 3 runs (169 atoms): 184 to 625 s each on 32 vCPUs (AMD EPYC)."]}